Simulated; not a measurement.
{"reaction": "Al(CH3CH(CH3)O)(CH3)2 + Si(NH2)(OSiH3)3 → Al(NHSi(OSiH3)3)(CH3)2 + CH3CH(CH3)OH", "site": "Si(NH2)(OSiH3)3 stands for an amino group on oxide. The surface is silicon oxynitride.", "what": "Exchange. It breaks Al–O and H–N, and makes Al–N and H–O.", "abbreviations": {"CH3CH(CH3)O": "isopropoxide"}, "about": "In area-selective deposition, unwanted growth often starts at a few sites or flaws of the surface that should stay bare. This is one first reaction at such a site, of a precursor, a fragment of one, an inhibitor, a co-reactant or a by-product. The second reactant is a small molecule that stands for one site of a surface, and its other groups only cap the bonds that would go on into the solid. It's free in the gas, so it lacks the solid's stiffness, crowding and neighbouring sites, and a cap that bends round and binds can set a value or a trend. Each molecule is taken as a monomer, though some dimerise, as many of Al's do. The entropies and rates are those of two free molecules, so they don't give a chance of sticking to a surface. The reaction was listed by rule, so the same pair may react faster in another way, and its molecules may never have been made. A complex may be held by a cap, and needn't be the lowest. Formulas show which atoms were joined at the start, and no multiple bonds.", "method": {"program": "PySCF 2.15.1, in Gaussian basis sets with density fitting. Elements beyond Kr have scalar-relativistic core potentials, and lighter ones no relativity.", "search": "The learned potential OrbMol-v2 searched each molecule's shapes, conformers and spins. It sought the path from random guesses with the bonds half made, and by drawing the free molecules together, and followed each saddle down on both sides. Isomers of one complex are taken to interconvert freely.", "structures": "The lowest few forms of each molecule and the lowest path's saddles were relaxed in ωB97X-D3(BJ), in def2-TZVP with def2-SVP on C and H. So were that path's intermediates, and the reactants' complex and the deepest one where the potential binds them by over 34 kJ/mol, in one whole spin. That functional also gave the harmonic vibrations (by finite differences), the dipoles, the Mayer bond orders and the Hirshfeld charges, whose free atoms are spherical, spin-restricted Hartree–Fock ones.", "energies": "Single points on those structures in def2-TZVPD, with no counterpoise correction. ωB97M-V is the main method, and each molecule has the spin that is lowest in it. Open shells are unrestricted, and so is a singlet saddle, pair's complex or molecule with a partly filled d shell, where ωB97X-D3(BJ) finds that lower. Those states were tested for stability only in that functional, from which the others start. The d⁰ molecules of Cr, Ru and Os were tested too, unless a doubt says otherwise, but are taken as open shells only where all four functionals prefer that by 8 kJ/mol or more, since exact exchange favours it. Other singlet molecules are restricted and untested. r²SCAN has no exact exchange, and usually puts barriers too low. Spin–orbit coupling is left out, but for the levels of free O, OH and halogen atoms, which are from separate first-order PBE0 runs in our DFT code.", "thermal_terms": "Ideal gases at 1 bar, of rigid rotors with unscaled harmonic vibrations, each in one conformer. The entropy of modes under about 100 cm⁻¹ is damped by Grimme's formula. All the methods share these terms.", "rates": "Transition-state theory from the free reactants over each saddle, with Eckart's tunnelling. That is in series with their meeting, as hard spheres 5 Å across, and with the products' parting, by detailed balance with such a meeting (or for a single product, with its falling apart at kT/h). They're forward rates, in the limit of high pressure, with any complex in a steady state. An error of 10 kJ/mol changes one eightfold at 300 °C. The shared entropies' error can be tenfold too, and isn't in the spread."}, "known_errors": ["Against measurements on small molecules, ωB97M-V missed three of our five marks. Its reaction enthalpies are off by 7 kJ/mol on average (8%) in 27 cases with no transition metal, which passed, and by 20 (24%) in 14 with one, which missed. Its 16 rates of abstraction are off threefold on average, which passed. Its 12 other rates are off twentyfold, and their changes between like cases by 106%, which missed. The worst are its only two of transition metals: Ti(NMe2)4 with NH3 is ten million times too slow, for no known reason, and Fe(CO)4 with H2, which changes spin, 20,000 times too fast. Its 20 activation energies are off by 7 kJ/mol (42%), which missed. In that order CCSD(T), which lacks that Ti case, is off by 6%, 16%, elevenfold, eightfold and 21%. Four more cases have no calculated rate. Nearly all the rates are of silanes and germanes, and none is of Mo, W, Ru, Rh or Ir, nor of an exchange between centres, a silylation, an addition to an oxo or a transfer of O.", "In 47 random cases with a rate, most of them small, a separate search from other random starts gave one over ten times higher in 1 (2%), by 300,000 times, and over ten times lower in 2.", "DFT refines only the potential's lowest saddle for a stage, unless that fails. ", "No site's model was checked against a measurement on a surface. So a small difference between two sites may be chance."], "molecules": {"Al(CH3CH(CH3)O)(CH3)2": {"spin": "singlet", "reacting_bonds": ["Al–O 1.70 Å, order 1.14"], "charges_e": ["Al +0.61"], "dipole_D": 0.99, "symmetry_number": 1}, "Si(NH2)(OSiH3)3": {"spin": "singlet", "reacting_bonds": ["H–N 1.01 Å, order 0.93"], "dipole_D": 1.16, "symmetry_number": 1}, "Al(NHSi(OSiH3)3)(CH3)2": {"search": "This form is from a further search, which drew its ligands' loose donor atoms to the metal. It's 11 kJ/mol under the first search's in ωB97M-V, from which the path was sought.", "spin": "singlet", "reacting_bonds": ["Al–N 1.87 Å, order 0.82"], "charges_e": ["Al +0.50"], "dipole_D": 0.85, "symmetry_number": 1}, "CH3CH(CH3)OH": {"spin": "singlet", "reacting_bonds": ["H–O 0.96 Å, order 0.98"], "dipole_D": 1.7, "symmetry_number": 1}}, "reaction_enthalpy_at_298_K_kJ_mol": {"ωB97M-V": 14.9, "PW6B95-D3(BJ)": 8.9, "PBE0-D3(BJ)": 10.0, "r²SCAN-D4": 16.1, "range": "7.2 kJ/mol, 58% of their mean size", "signs": "agree"}, "of_which_zero_point_kJ_mol": 2.2, "reaction_entropy_at_298_K_J_mol_K": -42.3, "ωB97M-V_reaction_free_energy_at_1_bar_kJ_mol": {"100 °C": 30.0, "200 °C": 33.1, "300 °C": 36.0, "400 °C": 38.8}, "paths": [{"whole_spin": "singlet", "tries": 88, "path": "The lowest found. A lower one may exist.", "stages": [{"no_barrier": "On the potential the free products can fall together into the reactants' complex with no barrier. ωB97X-D3(BJ) single points at 20 places on that approach, from +22 to -116 kJ/mol over those molecules in their lowest spins, show none over 4 kJ/mol, though one between two of them wouldn't show, and that functional and basis tend to bind more than ωB97M-V does."}], "lowest_complexes_found": [{"what": "the reactants' complex", "enthalpy_over_the_free_reactants_at_298_K_kJ_mol": {"ωB97M-V": -113.3, "PW6B95-D3(BJ)": -118.6, "PBE0-D3(BJ)": -111.0, "r²SCAN-D4": -110.0, "range": "8.6 kJ/mol, 8% of their mean size", "signs": "agree"}, "entropy_at_298_K_J_mol_K": -259.2, "parting": ["Al–O 1.77 Å, order 0.84", "H–N 1.02 Å, order 0.88"], "forming": ["Al–N 2.04 Å, order 0.56", "H–O 3.25 Å, order 0.00"], "charge_on_the_first_reactants_atoms_e": -0.2}]}], "rates": {"no_saddle": "The methods enter only by the reaction's free energy, so their agreement says nothing of the rate's error.", "°C": [200, 300], "log10_rate_constant_cm3_per_molecule_and_s": {"PW6B95-D3(BJ)": [-12.9, -12.1, -11.9], "PBE0-D3(BJ)": [-13.0, -12.6, -12.3, -12.0], "r²SCAN-D4": [-13.9, -13.2, -12.8, -12.5]}, "ωB97M-V_log10_chance_per_collision": [-4.1, -3.6, -3.2, -2.9], "ωB97M-V_limited_at_300_°C_by": "the products' parting, so this is only a ceiling, and the need to line up can make the real rate far lower"}, "doubts": ["Some of these results are doubtful; see the notes after them."], "notes_on_the_results": {"doubts": ["The pair has a bound form at -113 kJ/mol in ωB97M-V, far under both the free reactants and the products. Unless only a cap holds that, the molecule may stay on the site instead, or react in another way.", "In the product the new group has bent back and binds the metal again (Al–O 2.01 Å, order 0.41), which lowers its enthalpy and entropy. A surface may not allow that, unless it's by a neighbouring group of the site itself."]}, "run_times": ["search over shapes, conformers and spins, with the learned potential OrbMol-v2, 3 runs (12 to 20 atoms): 19 to 70 s each on 4 vCPUs (AMD EPYC, Intel Xeon).", "ωB97X-D3(BJ) relaxations and vibrations, and single points in four functionals, in PySCF (20 atoms): 726 s on 8 vCPUs (AMD EPYC).", "ωB97X-D3(BJ) relaxations and vibrations, and single points in four functionals, in PySCF, 3 runs (19 to 27 atoms): 1,183 to 4,164 s each on 16 vCPUs (AMD EPYC).", "search over shapes, conformers and spins, with the learned potential OrbMol-v2 (27 atoms): 140 s on 16 vCPUs (AMD EPYC).", "ωB97X-D3(BJ) relaxations and vibrations, and single points in four functionals, in PySCF (12 atoms): 201 s on 4 vCPUs (AMD EPYC).", "search for a reaction's path, with the learned potential OrbMol-v2 (39 atoms): 1,027 s on 16 vCPUs (Intel Xeon).", "ωB97X-D3(BJ) single points along a path, in PySCF (39 atoms): 1,766 s on 32 vCPUs (AMD EPYC).", "ωB97X-D3(BJ) relaxation of a complex, its vibrations, and single points in four functionals, in PySCF (39 atoms): 8,678 s on 32 vCPUs (AMD EPYC).", "search for forms with a further donor on the metal, with the learned potential OrbMol-v2 (27 atoms): 85 s on 8 vCPUs (AMD EPYC)."]}